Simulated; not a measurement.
{"material": "P6₃/mmc GaSe(0001) on F-43m BP(111)B", "family": "junctions of semiconductors and insulators", "design": {"substrate": "BP", "film": "GaSe P6_3/mmc", "fit": 1}, "method": "One abrupt interface between two stoichiometric slabs in vacuum, at 0 K, with the film strained to the substrate. Indices are on the axes of each space group's standard setting. Each crystal was relaxed beforehand in r²SCAN+rVV10 in VASP. The learned potential PET-MAD ranked its faces and endings, and with D3 chose the arrangement, and but for magnetic metals and some other magnets set the film's thinning and inner displacements and each slab's far face, which DFT holds as they are. r²SCAN+rVV10 in our DFT code (PAW, 480 eV, dipole correction) relaxed up to 6 Å on each side of the interface, and the same atoms of each slab alone, for up to three pairs of endings. The values are those of the pair whose joined cell has the lowest energy in that DFT, once their unlike far faces are allowed for. The joined cells have the same atoms, and what one far face costs more than another is taken from single points of the same method, on slabs as wide as one repeat of the ending, which have those far faces, as the potential relaxed them, under the same top. Band edges are those of the unstrained bulk crystals in HSE06, plus any spin–orbit shift, lined up by the atoms' potentials in each slab's middle, and followed to the interface along any field there. The spin–orbit shifts of GaSe are from r²SCAN in VASP.", "check_against_measurements": {"summary": "The valence offsets were compared with published measurements on 103 pairs, whatever face was measured, and the conduction offsets on 40, many of them derived from measured gaps. They were 0.91 and 0.93 eV off (root mean square). Half of the valence offsets were within 0.38 eV, but 19 missed by over 1 eV, and the worst by 3.9 eV. Sorted afterwards, those with a face that is said to be made neutral by a partly filled plane, or with a warning of a field, did no better than predicting no change, and those with a gap of over 6 eV were about 1.2 eV off. The work and the dipole are unchecked. About a fifth of the library was added after this comparison: most of its magnets, ordered alloys and semimetals, every crystal of over 24 atoms, and those with Pr, Nd or a noble gas.", "properties": {"valence offset": {"bar": "missed, with a mean error in a change of 0.92 eV, against a bar of 0.35 and 1.76 for predicting no change", "least_change_taken_as_resolved": "0.95 eV"}, "conduction offset": {"bar": "missed, with a mean error in a change of 0.70 eV, against a bar of 0.35 and 1.42 for predicting no change", "least_change_taken_as_resolved": "0.95 eV"}}}, "known_limit": "Our DFT code often warns that a k-mesh, which is shifted off Γ, lacks the crystal's symmetry. For 107 bulk crystals with that warning, the HSE06 gaps were within 0.1 eV of VASP's. Its effect on the slabs is untested.", "warnings": ["Nothing tests how far the two crystals would react in time, or whether this interface could be grown. Other faces, endings or oxygen contents can give very different values."], "caution": "Some of these results are doubtful; see the notes after them.", "substrate": {"formula": "BP", "space_group": "F-43m", "lattice_lengths_A": [4.527, 4.527, 4.527], "face": "(111)B", "cells_in_the_ending": 4, "outer_planes_before_relaxing": "B, P₄ at 2.0 Å, B₄ at 2.6 Å", "on_the_relaxed_bare_face": "each element's outermost atom lies at a depth of 0.0 Å for B and 0.6 Å for P", "hse06_gap_eV": 1.95, "r2scan_rvv10_gap_without_spin_orbit_coupling_eV": 1.38, "spin_orbit_coupling_included": false, "bare_ionisation_energy_eV": 5.72, "bare_electron_affinity_eV": 3.78}, "film": {"formula": "GaSe", "space_group": "P6_3/mmc", "lattice_lengths_A": [3.757, 3.757, 16.024], "face": "(0001)", "cells_in_the_ending": 1, "outer_planes_before_relaxing": "Se, Ga at 1.2 Å", "on_the_relaxed_bare_face": "each element's outermost atom lies at a depth of 0.0 Å for Se and 1.2 Å for Ga", "note": "The lattice lengths are the unstrained crystal's, and the bare levels the strained film's.", "hse06_gap_eV": 1.79, "r2scan_rvv10_gap_without_spin_orbit_coupling_eV": 1.41, "spin_orbit_coupling_included": true, "bare_ionisation_energy_eV": 5.4, "bare_electron_affinity_eV": 3.61}, "fit": "3 cells of GaSe(0001) on 4 of BP(111)B, with [01-10] along [10-1], in 35.5 Å² and 108 atoms; the film is strained by −1.6% and −1.6% in the plane and +1.1% along its normal", "values": {"valence_offset_eV": -0.11, "conduction_offset_eV": -0.26, "work_of_separation_J_per_m2": 0.25, "shortest_distance_across_A": 2.92, "interface_dipole_eV": -0.43, "alignment": "between types I and II, as the two valence edges are nearly level"}, "standard_errors": {}, "definitions": {"valence_offset_eV": "The film's valence edge less the substrate's.", "conduction_offset_eV": "The film's conduction edge less the substrate's.", "work_of_separation_J_per_m2": "The energy to part the interface into two relaxed slabs, with the film still strained.", "shortest_distance_across_A": "The shortest distance between an atom of the substrate and one of the film.", "interface_dipole_eV": "How far joining raises the film's levels against the substrate's, from where a common vacuum level puts them."}, "search": ["the learned potential PET-MAD, with D3's dispersion, relaxed 32 placings of 2 pairs of endings, and has a work of separation of 0.23 J/m² for this one", "BP(111)B is made neutral by a partly filled outer plane, and ends, before relaxing and in 4 cells of its face, in B, P₄ at 2.0 Å, B₄ at 2.6 Å", "GaSe ends, before relaxing and in one cell of its face, in Se, Ga at 1.2 Å"], "other_endings": ["in the same DFT with BP ending in P₃, B₄ at 0.7 Å, P₄ at 2.6 Å, which ranks 0.11 J/m² behind: valence offset +0.28 eV, conduction offset +0.13 eV, dipole −0.76 eV and work of separation 0.41 J/m², with a bare ionisation energy of 6.45 eV for BP and Se–P nearest across (its joined cell's furthest atom, of B, moved 0.49 Å; less sure, for states deep in a bare slab's gap)"], "bonding": "shortest distance across 2.92 Å (Se–B, the film's atom first); contacts within 1.17 times their covalent radii and 0.7 Å of both atoms' shortest: none", "structure": {"cell_A": [[6.402, 0.0, 0.0], [-3.201, 5.544, 0.0], [0.0, 0.0, 60.48]], "symbols": "B B B P P P P B B B B P P P P B B B B P P P P B B B B P P P P B B B B P P P P B B B B P P P P B B B B P P P P B B B B P P P P B B B B P P P P B Se Ga Ga Se Se Ga Ga Se Se Ga Ga Se Se Ga Ga Se Se Ga Ga Se Se Ga Ga Se Se Ga Ga Se Se Ga Ga Se Se Ga Ga Se", "substrate_atoms": 72, "positions_from_the_learned_potential_A": [[-1.55, 2.75, 7.45], [0.0, 0.06, 7.45], [1.55, 2.75, 7.45], [1.67, 0.9, 7.63], [-0.0, 3.78, 7.63], [4.74, 0.89, 7.63], [3.2, 3.7, 7.68], [0.0, 3.71, 9.67], [1.61, 0.92, 9.67], [3.2, 3.7, 9.72], [4.8, 0.92, 9.67], [3.2, 1.84, 10.33], [1.6, 4.63, 10.33], [0.0, 1.85, 10.32], [-1.59, 4.62, 10.33], [1.6, 4.62, 12.29], [3.2, 1.85, 12.29], [-1.6, 4.62, 12.29], [0.0, 1.85, 12.29], [-1.6, 2.77, 12.94], [-0.0, 0.0, 12.94], [1.6, 2.77, 12.94], [3.2, 0.0, 12.94], [0.0, 0.0, 14.9], [4.8, 2.77, 14.9], [3.2, 0.0, 14.9], [1.6, 2.77, 14.9], [0.0, 3.7, 15.56], [1.6, 0.92, 15.56], [3.2, 3.7, 15.56], [4.8, 0.92, 15.56], [1.6, 0.92, 17.52], [-0.0, 3.7, 17.52], [4.8, 0.92, 17.52], [3.2, 3.7, 17.52], [1.6, 4.62, 18.17], [3.2, 1.85, 18.17], [-1.6, 4.62, 18.17], [0.0, 1.85, 18.17], [3.2, 1.85, 20.13], [1.6, 4.62, 20.13], [-0.0, 1.85, 20.13], [-1.6, 4.62, 20.13], [0.0, 0.0, 20.78], [4.8, 2.77, 20.78], [3.2, 0.0, 20.78], [1.6, 2.77, 20.78], [-1.6, 2.77, 22.74], [-0.0, 0.0, 22.74], [1.6, 2.77, 22.74], [3.2, 0.0, 22.74], [1.6, 0.92, 23.4], [-0.0, 3.7, 23.4], [4.8, 0.92, 23.4], [3.2, 3.7, 23.4], [-0.02, 3.68, 25.35], [1.6, 0.92, 25.38], [3.22, 3.68, 25.35], [4.8, 0.95, 25.35], [3.19, 1.84, 26.05], [1.6, 4.62, 25.87], [0.0, 1.85, 26.05], [-1.6, 4.62, 26.05], [1.6, 4.62, 27.71], [3.25, 1.87, 28.07], [-1.6, 4.56, 28.07], [-0.06, 1.87, 28.07], [4.8, 2.77, 28.73], [3.13, 5.5, 28.64], [1.6, 2.85, 28.64], [0.06, 5.5, 28.64], [1.59, 4.61, 29.58], [1.59, 0.91, 53.03], [0.52, 2.76, 51.84], [0.52, 2.76, 49.4], [1.59, 0.91, 48.22], [0.52, 2.77, 44.92], [1.59, 0.92, 43.74], [1.6, 0.91, 41.31], [0.53, 2.76, 40.12], [1.59, 0.91, 36.82], [0.53, 2.76, 35.65], [0.52, 2.73, 33.21], [1.59, 0.91, 31.98], [4.79, 2.76, 53.03], [3.72, 4.61, 51.84], [3.72, 4.61, 49.4], [4.79, 2.76, 48.22], [3.72, 4.61, 44.92], [4.79, 2.76, 43.74], [4.8, 2.76, 41.31], [3.73, 4.61, 40.12], [4.79, 2.76, 36.82], [3.72, 4.61, 35.65], [-2.64, 4.62, 33.21], [4.79, 2.76, 32.03], [1.59, 4.61, 53.03], [3.72, 0.91, 51.84], [3.72, 0.91, 49.4], [1.59, 4.61, 48.22], [3.72, 0.92, 44.92], [1.59, 4.61, 43.74], [1.6, 4.61, 41.31], [3.73, 0.91, 40.12], [1.59, 4.61, 36.82], [3.73, 0.9, 35.65], [3.7, 0.94, 33.21], [1.59, 4.61, 32.02]], "relaxed_positions_A": [[-1.55, 2.75, 7.45], [0.0, 0.06, 7.45], [1.55, 2.75, 7.45], [1.67, 0.9, 7.63], [-0.0, 3.78, 7.63], [4.74, 0.89, 7.63], [3.2, 3.7, 7.68], [0.0, 3.71, 9.67], [1.61, 0.92, 9.67], [3.2, 3.7, 9.72], [4.8, 0.92, 9.67], [3.2, 1.84, 10.33], [1.6, 4.63, 10.33], [0.0, 1.85, 10.32], [-1.59, 4.62, 10.33], [1.6, 4.62, 12.29], [3.2, 1.85, 12.29], [-1.6, 4.62, 12.29], [0.0, 1.85, 12.29], [-1.6, 2.77, 12.94], [0.0, 0.0, 12.94], [1.6, 2.77, 12.94], [3.2, 0.0, 12.94], [0.0, 0.0, 14.9], [4.8, 2.77, 14.9], [3.2, 0.0, 14.9], [1.6, 2.77, 14.9], [0.0, 3.7, 15.56], [1.6, 0.92, 15.56], [3.2, 3.7, 15.56], [4.8, 0.92, 15.56], [1.6, 0.92, 17.52], [0.0, 3.7, 17.52], [4.8, 0.92, 17.52], [3.2, 3.7, 17.52], [1.6, 4.62, 18.17], [3.2, 1.85, 18.17], [-1.6, 4.62, 18.17], [0.0, 1.85, 18.17], [3.2, 1.85, 20.13], [1.6, 4.62, 20.13], [0.0, 1.85, 20.13], [-1.6, 4.62, 20.13], [0.0, 0.0, 20.78], [4.8, 2.77, 20.78], [3.2, 0.0, 20.78], [1.6, 2.77, 20.78], [-1.6, 2.77, 22.74], [0.0, 0.0, 22.74], [1.6, 2.77, 22.74], [3.2, 0.0, 22.74], [1.6, 0.92, 23.4], [0.0, 3.7, 23.4], [4.8, 0.92, 23.4], [3.2, 3.7, 23.4], [-0.02, 3.68, 25.35], [1.6, 0.92, 25.38], [3.22, 3.68, 25.35], [4.8, 0.95, 25.35], [3.2, 1.85, 26.05], [1.6, 4.62, 25.86], [0.0, 1.85, 26.05], [-1.6, 4.62, 26.05], [1.6, 4.62, 27.7], [3.26, 1.88, 28.06], [-1.6, 4.55, 28.06], [-0.06, 1.88, 28.06], [4.8, 2.77, 28.83], [3.15, 5.51, 28.63], [1.6, 2.83, 28.63], [0.05, 5.51, 28.63], [1.6, 4.62, 29.45], [1.59, 0.91, 53.32], [0.52, 2.76, 52.14], [0.52, 2.76, 49.7], [1.59, 0.91, 48.52], [0.52, 2.76, 45.22], [1.59, 0.92, 44.03], [1.6, 0.91, 41.6], [0.53, 2.76, 40.41], [1.59, 0.91, 37.12], [0.53, 2.75, 35.93], [0.52, 2.74, 33.51], [1.59, 0.91, 32.28], [4.79, 2.76, 53.32], [3.72, 4.61, 52.14], [3.72, 4.61, 49.7], [4.79, 2.76, 48.52], [3.72, 4.61, 45.22], [4.79, 2.76, 44.03], [4.8, 2.76, 41.6], [3.73, 4.61, 40.41], [4.79, 2.76, 37.12], [3.73, 4.61, 35.93], [-2.65, 4.61, 33.51], [4.79, 2.76, 32.32], [1.59, 4.61, 53.32], [3.72, 0.91, 52.14], [3.72, 0.91, 49.7], [1.59, 4.61, 48.52], [3.72, 0.92, 45.22], [1.59, 4.61, 44.03], [1.6, 4.61, 41.6], [3.73, 0.91, 40.41], [1.59, 4.61, 37.12], [3.72, 0.91, 35.93], [3.71, 0.93, 33.51], [1.59, 4.61, 32.37]], "largest_force_eV_per_A": 0.062}, "notes_on_the_results": {"warnings": ["Alone, the slab of BP has states deep in its gap, as a face that isn't fully reconstructed does. Its bare levels, the dipole and the work may therefore be far from a real surface's, and so may the line-up where the crystals hardly bond.", "The joined cell has rearranged, moving an atom of B in BP by 2.2 Å, and another search could end elsewhere.", "Alone, the slab of BP has rearranged, moving an atom of B by 2.2 Å. Its bare levels are that slab's, and the work is measured against it.", "The comparison with measurements ranked the pairs of endings by their works of separation less the learned potential's costs of cutting their faces, and wasn't repeated with this ranking."]}, "run_times": ["structure search with the learned potential PET-MAD and D3 (108 atoms): 301 s on 16 vCPUs (AMD EPYC).", "r²SCAN+rVV10 potentials and edges of a bulk crystal in our DFT code, 2 runs (2 to 8 atoms): 6 to 7 s each on 16 vCPUs (Intel Xeon).", "HSE06 band edges of a bulk crystal in our DFT code, 2 runs (2 to 8 atoms): 7 s each on 16 vCPUs (AMD EPYC, Intel Xeon).", "r²SCAN+rVV10 relaxation of a slab in our DFT code, 5 runs (36 to 108 atoms): 52 to 725 s each on 16 vCPUs (AMD EPYC, Intel Xeon).", "r²SCAN+rVV10 single point of a slab in our DFT code, 5 runs (36 to 108 atoms): 46 to 190 s each on 16 vCPUs (Intel Xeon).", "r²SCAN+rVV10 single points of two or three slabs that differ in their far faces, for the ranking, in our DFT code (72 to 80 atoms): 77 s on 16 vCPUs (Intel Xeon).", "HSE06 band edges of BP, at listed points and over the zone, in our DFT code (2 atoms): 7 s on 16 vCPUs (AMD EPYC).", "HSE06 band edges of GaSe, at listed points and over the zone, in our DFT code (8 atoms): 13 s on 16 vCPUs (AMD EPYC)."]}